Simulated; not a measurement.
{"formula": "NaRa4Bi3O12", "space_group": "Im-3m", "property": "effective masses", "method": {"name": "r²SCAN without spin–orbit coupling or phonons, as the bare bands' conductivity masses, averaged over each edge's carriers at 300 K", "program": "The DFT code and BoltzTraP2 26.3.1"}, "notes": ["The distance to the next band is the least at one k-point, among the states within 0.1 eV of the edge.", "The calculated cell is nearly 4 copies of a smaller one. That folds the bands, so the next band can be the same one, brought from another wavevector.", "The remaining notes are on the crystal's structure and ground state.", "Nearly all the compounds of Ra from which the hull is built are copies of like elements' compounds, so a missing competing phase is likelier than usual."], "caution": "Some of these results are doubtful; see the notes after them.", "structure": {"cell": {"a": 8.665}, "sites": [["Na", "2a", 0, 0, 0], ["Ra", "8c", 0.25, 0.25, 0.25], ["Bi", "6b", 0, 0.5, 0.5], ["O", "12d", 0.25, 0, 0.5], ["O", "12e", 0.2684, 0, 0]], "relaxed_in": "r²SCAN", "starting_structure": "a guess, made by putting other elements into another crystal's structure, with its cell estimated from like compounds, by learned potentials and a fit to DFT's volumes"}, "values": {"electron_mass_mₑ": 0.32, "electron_density_of_states_mass_mₑ": 0.3, "effective_density_of_conduction_states_at_300_K_per_cm3": 4.2e+18, "distance_to_the_next_conduction_band_eV": 3.36, "hole_mass_mₑ": 2.9, "hole_density_of_states_mass_mₑ": 9.8, "effective_density_of_valence_states_at_300_K_per_cm3": 7.7e+20, "distance_to_the_next_valence_band_eV": 0.0}, "ground_state": {"method": "r²SCAN", "program": "dft", "energy_above_hull_meV_per_atom": 0, "magnetic_order": "none"}, "notes_on_the_results": {"notes": ["Three bands meet at the valence top, to within 5 meV.", "The gap of these bands, 0.98 eV, is well under HSE06's with spin–orbit coupling, 1.95, so their edges may be other states than the real ones, or have other shapes.", "The remaining notes are on the crystal's structure and ground state.", "At its size, the gap in r²SCAN is typically 20 to 40% too narrow, by our tests, and can be under half the real one."], "on_the_method": {"known_error": "These bands' gap is far from HSE06's, which our tests don't cover, and a light band's mass can then be off by a factor of two or more."}}, "run_times": {"this_property": ["r²SCAN single point with band energies, 2 runs (20 atoms, 4×4×4 k-mesh): 30 s (bands at 16 k-points) and 31 s (bands at 11 k-points) on 4 vCPUs (Intel Xeon).", "r²SCAN single point with band energies, 4 runs (20 atoms, 4×4×4 k-mesh): from 10 s (bands at 88 k-points) to 59 s (bands at 320 k-points) on 16 vCPUs, summing to 2.6 min.", "BoltzTraP2, band interpolation and Boltzmann transport (20 atoms, 10 bands, 301 irreducible k-points): 14 s on 4 vCPUs (AMD EPYC).", "Together these used 46 vCPU-minutes."]}}